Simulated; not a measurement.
{"formula": "Mg2CrRh3", "space_group": "Cmmm", "property": "orbital make-up of the electronic states", "method": {"name": "r²SCAN, with Löwdin's projections of the states", "program": "our DFT code", "known_error": "In our tests on 61 crystals, our DFT code and VASP agreed within 0.05 eV on a centre and 1 point on a share nine times in ten, but another choice of orbitals often changes a share by 10 to 60% of itself, and typically moves a centre by 0.1 eV, or by 0.3 for an early metal's d and 0.7 for a metal's p."}, "notes": ["Our DFT code projects the states on free atoms' orbitals, made orthogonal by Löwdin's method, and our own script averages over energy, so counts and shares are approximate.", "A shell's centre is the mean energy of the middle 80% of its filled states, over all its element's atoms, and its marks are the means around their 10% and 90% points. Its count includes its share of the bonds, so a formally empty shell has one too.", "Energies are from the Fermi level, and states are counted down to −12 eV, or −17 for Cr 3d. A shell may have gaps between its marks, so its centre is a mean and needn't be a level. Weight in a distant band can pull a mark far out, and the centre too.", "Densities of states are of both spins, and are converged to about 5%, except beside narrow peaks and in dips. Those at the Fermi level are averaged over about 0.1 eV, so beside a steep edge they take in its tail.", "The rest of the states lies in shells that aren't named, such as most elements' outer s, or in no orbital, as between the atoms. Most metals' empty p shells aren't projected on, so their neighbours' counts and shares take in part of that weight.", "The remaining notes are on the crystal's structure and ground state.", "r²SCAN can give a metal moments that are too large, or that the real one lacks, and can choose the wrong order."], "caution": "The crystal's structure or ground state is in some doubt; see the notes after the results.", "values": {"filled_shells": {"Cr 3d": {"electrons_per_atom": 4.8, "centre_eV": -2.16, "lower_mark_eV": -4.2, "upper_mark_eV": -0.4}, "Rh 4d": {"electrons_per_atom": 8.6, "centre_eV": -2.41, "lower_mark_eV": -4.1, "upper_mark_eV": -0.9}}, "states_at_the_fermi_level_per_eV_per_atom": 0.36, "mean_states_per_eV_per_atom_in_ranges_from_the_fermi_level": {"−1.5 to 0 eV": 1.07, "−0.3 to 0 eV": 0.47, "0 to 0.3 eV": 0.39, "0 to 1.5 eV": 0.47}, "shares_at_the_fermi_level_percent": {"Rh 4d": 50, "Cr 3d": 22, "the rest": 28}, "states_at_the_fermi_level_per_eV_per_atom_of_its_element": {"Cr 3d": 0.47, "Rh 4d": 0.36}}, "structure": {"cell": {"a": 4.309, "b": 12.921, "c": 6.151}, "sites": [["Mg", "2a", 0, 0, 0], ["Mg", "2d", 0, 0, 0.5], ["Mg", "4i", 0, 0.3332, 0], ["Cr", "4j", 0, 0.3357, 0.5], ["Rh", "4l", 0, 0.5, 0.258], ["Rh", "8n", 0, 0.17, 0.2633]], "relaxed_in": "r²SCAN", "starting_structure": "a guess, made by putting other elements into another crystal's structure, and relaxing or resizing it with learned potentials"}, "ground_state": {"method": "r²SCAN", "program": "our DFT code", "energy_above_hull_meV_per_atom": 0, "magnetic_order": "antiferromagnetic"}, "notes_on_the_results": {"notes": ["Within 1.5 eV of the Fermi level the density of states, per eV and atom and averaged over about 0.1 eV, is highest (1.73) at the lower end of that range. Within 1.5 eV of the Fermi level it is lowest (0.32) at +1.20 eV.", "The remaining notes are on the crystal's structure and ground state.", "In its magnetic order, a distortion shifts atoms by up to 0.01 Å, which is averaged out in the structure that is given."]}, "run_times": {"this_property": ["Our DFT code, r²SCAN single point with density of states (24 atoms, 150 k-points, 10×10×10 k-mesh for the density of states, spin-polarised): 2.1 min on 16 vCPUs (AMD EPYC)."]}}